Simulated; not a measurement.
{"series": "Ordered monolayers: R = 1H,1H,2H,2H-perfluorodecyl; bare Au(111); 3.43 molecules per nm²", "what_changes": "the head", "about": "These values are gathered from the members' own records, and the series may have further members that aren't given here. A pair of members is compared in the methods that have both. The methods disagree on it if two put it in opposite orders, each by more than any stated margin, and it's otherwise too close to tell if one is within that margin. Signs are counted likewise. A percentage is null where the mean size is within the margin. Agreement between methods doesn't show that they're right.", "quantities": [{"quantity": "the energy of the equation, per molecule, in eV", "methods_and_checks": ["Plane-wave PAW DFT in VASP 6.6.1, at 0 K with no vibrations. rev-vdW-DF2 relaxed the structures, and r²SCAN+rVV10, optB88-vdW and BEEF-vdW are single points on those. These calculations missed our marks against measured monolayers, as their changes of work function are off by 69 to 87%, mostly too negative, and their energies are unchecked. A second, harder search of 55 random layers found a packing over 0.1 eV lower for 3 of them, by up to 0.3 eV (16%). It moved their changes of work function, which depend strongly on the packing, by about 0.14 eV (12%) on average, and by up to 1.6 eV."], "members": [{"member": "R–COOH → RCOO* + ½ H₂", "rev-vdW-DF2": -0.4, "r²SCAN+rVV10": -0.69, "optB88-vdW": -0.96, "BEEF-vdW": -0.35}, {"member": "R–C≡CH → RCC* + ½ H₂", "rev-vdW-DF2": -0.57, "r²SCAN+rVV10": -0.89, "optB88-vdW": -1.0, "BEEF-vdW": -0.26}, {"member": "R–NH₂ → RNH₂*", "rev-vdW-DF2": -1.29, "r²SCAN+rVV10": -1.61, "optB88-vdW": -1.82, "BEEF-vdW": -1.08}, {"member": "R–OH → RO* + ½ H₂", "rev-vdW-DF2": 0.2, "r²SCAN+rVV10": -0.06, "optB88-vdW": -0.33, "BEEF-vdW": 0.31}, {"member": "R–PO(OH)₂ → RPO₃* + H₂", "rev-vdW-DF2": 0.52, "r²SCAN+rVV10": 0.29, "optB88-vdW": -0.03, "BEEF-vdW": 0.77}, {"member": "R–PO(OH)₂ → RPO₃H* + ½ H₂", "rev-vdW-DF2": -1.04, "r²SCAN+rVV10": -1.4, "optB88-vdW": -1.66, "BEEF-vdW": -0.83}, {"member": "R–SH → RS* + ½ H₂", "rev-vdW-DF2": -1.22, "r²SCAN+rVV10": -1.48, "optB88-vdW": -1.68, "BEEF-vdW": -0.99}, {"member": "R–SO₃H → RSO₃* + ½ H₂", "rev-vdW-DF2": -0.83, "r²SCAN+rVV10": -1.2, "optB88-vdW": -1.44, "BEEF-vdW": -0.79}], "agreement": {"margin": 0.1, "all methods": {"on_each_member's_sign": {"agree": 6, "disagree": 1, "too_close_to_tell": 1}, "on_each_pair's_order": {"agree": 24, "disagree": 0, "too_close_to_tell": 4}}, "r²SCAN+rVV10 against rev-vdW-DF2": {"on_each_member's_sign": {"agree": 7, "disagree": 0, "too_close_to_tell": 1}, "on_each_pair's_order": {"agree": 26, "disagree": 0, "too_close_to_tell": 2}, "mean_difference": -0.301, "mean_absolute_difference_as_percent_of_the_mean_size": 39.7, "mean_absolute_difference_in_changes_between_members_as_percent_of_their_mean_size": 7.7}, "optB88-vdW against rev-vdW-DF2": {"on_each_member's_sign": {"agree": 6, "disagree": 1, "too_close_to_tell": 1}, "on_each_pair's_order": {"agree": 25, "disagree": 0, "too_close_to_tell": 3}, "mean_difference": -0.536, "mean_absolute_difference_as_percent_of_the_mean_size": 70.7, "mean_absolute_difference_in_changes_between_members_as_percent_of_their_mean_size": 10.0}, "BEEF-vdW against rev-vdW-DF2": {"on_each_member's_sign": {"agree": 8, "disagree": 0}, "on_each_pair's_order": {"agree": 25, "disagree": 0, "too_close_to_tell": 3}, "mean_difference": 0.176, "mean_absolute_difference_as_percent_of_the_mean_size": 23.2, "mean_absolute_difference_in_changes_between_members_as_percent_of_their_mean_size": 14.8}}}, {"quantity": "the change of work function, in eV", "methods_and_checks": ["Plane-wave PAW DFT in VASP 6.6.1, at 0 K with no vibrations. rev-vdW-DF2 relaxed the structures, and r²SCAN+rVV10, optB88-vdW and BEEF-vdW are single points on those. These calculations missed our marks against measured monolayers, as their changes of work function are off by 69 to 87%, mostly too negative, and their energies are unchecked. A second, harder search of 55 random layers found a packing over 0.1 eV lower for 3 of them, by up to 0.3 eV (16%). It moved their changes of work function, which depend strongly on the packing, by about 0.14 eV (12%) on average, and by up to 1.6 eV."], "members": [{"member": "R–COOH → RCOO* + ½ H₂", "rev-vdW-DF2": 1.04, "r²SCAN+rVV10": 1.18, "optB88-vdW": 1.1, "BEEF-vdW": 1.3}, {"member": "R–C≡CH → RCC* + ½ H₂", "rev-vdW-DF2": -0.39, "r²SCAN+rVV10": -0.37, "optB88-vdW": -0.35, "BEEF-vdW": -0.22}, {"member": "R–NH₂ → RNH₂*", "rev-vdW-DF2": -0.98, "r²SCAN+rVV10": -0.94, "optB88-vdW": -0.96, "BEEF-vdW": -0.85}, {"member": "R–OH → RO* + ½ H₂", "rev-vdW-DF2": 0.95, "r²SCAN+rVV10": 1.09, "optB88-vdW": 1.0, "BEEF-vdW": 1.17}, {"member": "R–PO(OH)₂ → RPO₃* + H₂", "rev-vdW-DF2": 1.88, "r²SCAN+rVV10": 2.13, "optB88-vdW": 1.95, "BEEF-vdW": 2.22}, {"member": "R–PO(OH)₂ → RPO₃H* + ½ H₂", "rev-vdW-DF2": 0.85, "r²SCAN+rVV10": 1.01, "optB88-vdW": 0.9, "BEEF-vdW": 1.12}, {"member": "R–SH → RS* + ½ H₂", "rev-vdW-DF2": -0.13, "r²SCAN+rVV10": -0.03, "optB88-vdW": -0.09, "BEEF-vdW": 0.09}, {"member": "R–SO₃H → RSO₃* + ½ H₂", "rev-vdW-DF2": 1.28, "r²SCAN+rVV10": 1.42, "optB88-vdW": 1.33, "BEEF-vdW": 1.53}], "agreement": {"margin": 0.3, "all methods": {"on_each_member's_sign": {"agree": 6, "disagree": 0, "too_close_to_tell": 2}, "on_each_pair's_order": {"agree": 23, "disagree": 0, "too_close_to_tell": 5}}, "r²SCAN+rVV10 against rev-vdW-DF2": {"on_each_member's_sign": {"agree": 7, "disagree": 0, "too_close_to_tell": 1}, "on_each_pair's_order": {"agree": 23, "disagree": 0, "too_close_to_tell": 5}, "mean_difference": 0.124, "mean_absolute_difference_as_percent_of_the_mean_size": 13.2, "mean_absolute_difference_in_changes_between_members_as_percent_of_their_mean_size": 7.3}, "optB88-vdW against rev-vdW-DF2": {"on_each_member's_sign": {"agree": 7, "disagree": 0, "too_close_to_tell": 1}, "on_each_pair's_order": {"agree": 23, "disagree": 0, "too_close_to_tell": 5}, "mean_difference": 0.0475, "mean_absolute_difference_as_percent_of_the_mean_size": 5.1, "mean_absolute_difference_in_changes_between_members_as_percent_of_their_mean_size": 1.5}, "BEEF-vdW against rev-vdW-DF2": {"on_each_member's_sign": {"agree": 6, "disagree": 0, "too_close_to_tell": 2}, "on_each_pair's_order": {"agree": 23, "disagree": 0, "too_close_to_tell": 5}, "mean_difference": 0.233, "mean_absolute_difference_as_percent_of_the_mean_size": 24.8, "mean_absolute_difference_in_changes_between_members_as_percent_of_their_mean_size": 6.6}}}]}